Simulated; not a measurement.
{"property": "how strain changes a point defect's energies", "host": "zinc-blende InP", "formula": "InP", "defect": "Si on a site of In paired with an interstitial H", "symbol": "Si_In–H_i", "method": "Plane-wave PAW DFT, in a supercell of 256 sites with one k-point away from Γ, Gaussian smearing of 0.01 eV and no symmetry, at 0 K and without vibrations, dispersion or spin–orbit coupling. Each charge starts from its own lowest site, structure and spin, which a search of many sites, rebonded shapes and random moves had found in r²SCAN and HSE06, without strain and with an older build. HSE06 relaxed the atoms to 0.005 eV/Å without strain, and to 0.01 at each strain of the series. DD-r²SCAN and r²SCAN each moved the atoms again, without strain. Each method has its own lattice and elastic constants, and its cutoff's middle is 510 eV in HSE06, 570 eV in DD-r²SCAN and 570 eV in r²SCAN. DD-r²SCAN is a dielectric-dependent global hybrid on r²SCAN, whose 10.3% of exact exchange is the inverse of r²SCAN's optical permittivity. Each relaxed cell was searched for lower electronic states. A strained one starts from the unstrained structure and magnetic order, so another form may come lower under strain. Dipoles come from the stress less the perfect supercell's, averaged over the defect's own symmetry. Charged formation energies have Kumagai and Oba's correction, with r²SCAN's static permittivity and its slope in the strain. Their dipoles take the band edge's own slope, in place of the program's estimated offset.", "known_error": "Against measurements, and as a share of their mean size, HSE06 missed the volumes of 12 dopants in Si, Ge, GaAs and diamond by 20% on average, the pressure shifts of 16 levels in Si, Ge, GaAs and InP by 19%, and the traceless dipoles of 6 defects in Si and diamond by 26%, with every clear sign right. Most of those levels' shifts are largely the band's own. No other host was checked, and so no oxide or nitride.", "definitions": "Strain and stress are positive in tension. The conventional cell's a lies along x and its b in the plane of x and y, and tensors are listed as xx, yy, zz, yz, xz and xy. The elastic dipole is minus the formation energy's slope in the strain, with the atoms' chemical potentials fixed. The relaxation volume is that energy's slope in the pressure, where 1 Å³ is 6.24 meV/GPa. It's the crystal's change of volume at a fixed number of sites. An atom's listed neighbours are only its nearest, and may leave out bonds that are over about a tenth longer. A charged defect's values depend on where its electrons go, and have the Fermi level tied to the valence band's top unless they name the conduction band. Where a strain splits either edge, dipoles and slopes take its mean, while the series takes the highest valence state and the lowest conduction one. Under biaxial strain the crystal is a film on the named plane with a free face, and under uniaxial stress a bar along the named direction with free sides, both by linear elasticity. Slopes are for the printed orientation under each equivalent plane or direction. The series takes at each sign the one that lowers the energy most, as if the defect could turn. Each charge is oriented and turned by itself, so the difference of two charges' printed slopes needn't be a level's.", "notes": ["At the charge +2: In the search this pair lay above its separated parts at every Fermi level, so it isn't bound, and would last only while they can't move."], "host_crystal": {"space_group": "F-43m", "a_b_c_Å": {"HSE06": [5.902, 5.902, 5.902], "DD-r²SCAN": [5.892, 5.892, 5.892], "r²SCAN": [5.907, 5.907, 5.907]}, "volume_per_atom_Å3": {"HSE06": 25.7, "DD-r²SCAN": 25.57, "r²SCAN": 25.76}, "bulk_modulus_GPa": {"HSE06": 69, "DD-r²SCAN": 71, "r²SCAN": 68}, "elastic_constants_in_HSE06_GPa": {"C11": 100, "C12": 54, "C44": 47}, "band_gap_eV": {"HSE06": 1.36, "DD-r²SCAN": 1.53, "r²SCAN": 1.03}, "gap_under_pressure_meV_per_GPa": {"HSE06": 88.6, "DD-r²SCAN": 87.6, "r²SCAN": 85.4}, "dipole_to_add_per_unit_charge_for_the_conduction_band_in_HSE06_eV": [6.1, 6.1, 6.1, 0.0, 0.0, 0.0]}, "states": [{"charge": 2, "net_spin_μB": 0, "structure_in_HSE06": {"point_group_within_0.04_Å": "m", "in_words": "One H lies between the sites, with 1 P at 1.42 Å. One Si has 4 P at 2.28 to 2.31 Å, and lies 0.17 Å from a site of In, which in the perfect crystal has 4 neighbours at a mean 2.56 Å. The host's other largest moves are In by 0.65 Å and P by 0.51 Å.", "nearest_atoms_Å": ["H 0.98 0.26 -0.98", "Si -0.98 -0.26 0.98", "P 0.25 1.25 -0.25", "P -2.27 1.10 2.27", "In 2.48 -0.58 -2.48", "P -2.21 -1.58 -0.45", "P 0.45 -1.58 2.21"]}, "Bader_charges_and_volumes_in_HSE06": "H -0.53 e and 9.1 Å³; Si +1.98 e and 10.2 Å³; the perfect host's In +0.99 e and 21.4 Å³; the perfect host's P -0.99 e and 30.0 Å³", "elastic_dipole_eV": {"HSE06": [0.8, -1.1, 0.8, 0.5, -2.5, -0.5], "DD-r²SCAN": [0.7, -1.2, 0.7, 0.4, -2.4, -0.4], "r²SCAN": [0.8, -1.0, 0.8, 0.4, -2.3, -0.4]}, "relaxation_volume_Å3": {"HSE06": 0.4, "DD-r²SCAN": 0.2, "r²SCAN": 0.5}, "relaxation_volume_with_the_Fermi_level_at_the_conduction_band_Å3": {"HSE06": 28.7, "DD-r²SCAN": 28.3, "r²SCAN": 27.8}, "slopes_of_the_formation_energy": {"meV_per_%_of_biaxial_strain": {"(0 0 1), (1 0 0)": {"HSE06": 12, "DD-r²SCAN": 13, "r²SCAN": 11}, "(0 1 0)": {"HSE06": -28, "DD-r²SCAN": -28, "r²SCAN": -27}}, "meV_per_%_of_strain_under_uniaxial_stress": {"[1 1 0], [0 1 -1], [1 0 1]": {"HSE06": 11, "DD-r²SCAN": 10, "r²SCAN": 9}, "[1 -1 0], [0 1 1]": {"HSE06": 1, "DD-r²SCAN": 3, "r²SCAN": 2}, "[1 0 -1]": {"HSE06": -39, "DD-r²SCAN": -38, "r²SCAN": -37}}}}, {"charge": 0, "net_spin_μB": 0, "structure_in_HSE06": {"point_group_within_0.04_Å": "3m", "in_words": "One H lies between the sites, with 1 Si at 1.53 Å. One Si has 1 H at 1.53 Å and 3 P at 2.31 Å, and lies 0.70 Å from a site of In, which in the perfect crystal has 4 neighbours at a mean 2.56 Å. The host's other largest moves are P by 0.38 Å.", "nearest_atoms_Å": ["H -0.44 -0.44 0.44", "Si 0.44 0.44 -0.44", "P -0.56 -0.56 -2.27", "P 2.27 -0.56 0.56", "P -0.56 2.27 0.56", "P 2.10 2.10 -2.10"]}, "Bader_charges_and_volumes_in_HSE06": "H -0.72 e and 7.9 Å³; Si +2.05 e and 9.6 Å³", "elastic_dipole_eV": {"HSE06": [-5.8, -5.8, -5.8, -0.3, -0.3, 0.3], "DD-r²SCAN": [-5.8, -5.8, -5.8, -0.3, -0.3, 0.3], "r²SCAN": [-5.7, -5.7, -5.7, -0.2, -0.2, 0.2]}, "relaxation_volume_Å3": {"HSE06": -13.5, "DD-r²SCAN": -13.1, "r²SCAN": -13.3}, "slopes_of_the_formation_energy": {"meV_per_%_of_biaxial_strain": {"(0 0 1), (0 1 0), (1 0 0)": {"HSE06": 54, "DD-r²SCAN": 53, "r²SCAN": 51}}, "meV_per_%_of_strain_under_uniaxial_stress": {"[1 1 0], [1 0 -1], [0 1 -1]": {"HSE06": 24, "DD-r²SCAN": 23, "r²SCAN": 23}, "[1 -1 0], [0 1 1], [1 0 1]": {"HSE06": 30, "DD-r²SCAN": 29, "r²SCAN": 28}}}}], "levels": [{"transition": "(+2/0)", "above_the_valence_band_eV": {"HSE06": 0.76, "DD-r²SCAN": 0.73, "r²SCAN": 0.49}, "growth_of_its_distance_from_the_valence_band_meV_per_GPa": {"HSE06": -43, "DD-r²SCAN": -41, "r²SCAN": -43}, "growth_of_its_distance_from_the_conduction_band_meV_per_GPa": {"HSE06": 132, "DD-r²SCAN": 129, "r²SCAN": 128}}], "agreement_of_the_methods": "Each of the defect's volumes and slopes has 3 methods. Of the 11 that aren't close to zero, they agree on every sign, and their range is a median 4% of the largest size. They agree on the order of the charges' volumes.", "series_in_HSE06": {"hydrostatic_pressure": {"volume_change_%": [-1.5, 0.0, 1.5], "pressure_GPa": [1.08, 0.0, -1.0], "band_gap_eV": [1.456, 1.364, 1.272], "charge_+2": {"change_in_formation_energy_meV": [2, 0, -4], "the_same_at_the_conduction_band_meV": [185, 0, -188], "mean_distance_from_H_to_its_1_nearest_P_Å": [1.42, 1.421, 1.422], "mean_distance_from_Si_to_its_4_nearest_P_Å": [2.287, 2.297, 2.307]}, "charge_0": {"change_in_formation_energy_meV": [-92, 0, 83], "mean_distance_from_H_to_its_1_nearest_Si_Å": [1.533, 1.528, 1.523], "mean_distance_from_Si_to_its_1_nearest_H_Å": [1.533, 1.528, 1.523]}, "(+2/0)_above_the_valence_band_eV": [0.712, 0.759, 0.802]}, "biaxial_strain_on_(0 0 1)_unless_another_is_named": {"strain_%": [-2.0, -1.0, 0.0, 1.0, 2.0], "stress_GPa": [-2.05, -0.99, 0.0, 0.94, 1.82], "volume_change_per_unit_strain": 0.93, "band_gap_eV": [1.398, 1.384, 1.364, 1.24, 1.119], "rise_of_the_valence_top_beyond_its_mean_slope_meV": [75, 36, 0, 66, 127], "what_spin–orbit_coupling_would_add_to_that_rise_meV": [-3, -2, 0, -21, -28], "charge_+2": {"plane": ["(0 0 1)", "(0 0 1)", null, "(0 1 0)", "(0 1 0)"], "change_in_formation_energy_meV": [108, 55, 0, 101, 189], "the_same_at_the_conduction_band_meV": [176, 95, 0, -147, -302], "mean_distance_from_H_to_its_1_nearest_P_Å": [1.421, 1.421, 1.421, 1.422, 1.423], "mean_distance_from_Si_to_its_4_nearest_P_Å": [2.283, 2.29, 2.297, 2.302, 2.307]}, "charge_0": {"change_in_formation_energy_meV": [-112, -55, 0, 53, 104], "mean_distance_from_H_to_its_1_nearest_Si_Å": [1.534, 1.532, 1.528, 1.525, 1.522], "mean_distance_from_Si_to_its_1_nearest_H_Å": [1.534, 1.532, 1.528, 1.525, 1.522]}, "(+2/0)_above_the_valence_band_eV": [0.649, 0.704, 0.759, 0.735, 0.717]}, "uniaxial_stress_along_[1 1 0]_unless_another_is_named": {"strain_%": [-1.0, 0.0, 1.0], "stress_GPa": [-0.97, 0.0, 0.94], "volume_change_per_unit_strain": 0.46, "band_gap_eV": [1.339, 1.364, 1.302], "rise_of_the_valence_top_beyond_its_mean_slope_meV": [51, 0, 32], "what_spin–orbit_coupling_would_add_to_that_rise_meV": [-18, 0, -8], "charge_+2": {"direction": ["[1 0 1]", null, "[1 0 -1]"], "change_in_formation_energy_meV": [92, 0, 23], "the_same_at_the_conduction_band_meV": [41, 0, -101], "mean_distance_from_H_to_its_1_nearest_P_Å": [1.421, 1.421, 1.422], "mean_distance_from_Si_to_its_4_nearest_P_Å": [2.293, 2.297, 2.298]}, "charge_0": {"direction": ["[1 -1 0]", null, "[1 1 0]"], "change_in_formation_energy_meV": [-30, 0, 22], "mean_distance_from_H_to_its_1_nearest_Si_Å": [1.528, 1.528, 1.524], "mean_distance_from_Si_to_its_1_nearest_H_Å": [1.528, 1.528, 1.524]}, "(+2/0)_above_the_valence_band_eV": [0.698, 0.759, 0.758]}}, "run_times": ["HSE06 relaxation and search for lower states of the perfect supercell, in the DFT code (256 atoms): 87 s on one H200.", "HSE06 relaxation and search for lower states, in the DFT code, 2 runs (257 atoms): 108 to 110 s each on one H100.", "HSE06 relaxations and searches for lower states under strain of the perfect supercell, in the DFT code, 6 runs (256 atoms): 165 to 314 s each on one H200.", "HSE06 relaxations and searches for lower states under strain, in the DFT code, 2 runs (257 atoms): 802 to 825 s each on one H100.", "HSE06 relaxations and searches for lower states under strain of the perfect supercell, in the DFT code (256 atoms): 186 s on one H100.", "DD-r²SCAN relaxation and search for lower states of the perfect supercell, in the DFT code (256 atoms): 119 s on one H200.", "DD-r²SCAN relaxation and search for lower states, in the DFT code, 2 runs (257 atoms): 139 to 143 s each on one H100.", "r²SCAN relaxation and search for lower states of the perfect supercell, in the DFT code (256 atoms): 238 s on 32 vCPUs (AMD EPYC).", "r²SCAN relaxation and search for lower states, in the DFT code, 2 runs (257 atoms): 491 to 548 s each on 32 vCPUs (AMD EPYC 9755)."]}